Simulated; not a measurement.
{"formula": "SiAsTe3", "space_group": "R-3", "property": "Bader charges", "method": {"name": "r²SCAN+rVV10, with Bader's analysis of the density", "program": "our DFT code", "known_error": "In our tests on over 100 crystals, our DFT code's and VASP's mean charges of an element differed by 0.01 e in the median, and by about 0.3 e at most, in perchlorates, where our DFT code's match a calculation with all the electrons."}, "notes": ["A Bader charge is not an oxidation state: in a salt it's usually smaller, and in an alloy it also counts how the atoms share the space.", "Our own script averages the atoms' charges, and gives any maximum of the density on a bond between two like atoms of a non-metal or metalloid to those atoms.", "The values leave out spin–orbit coupling.", "The remaining notes are on the crystal's structure and ground state.", "Without spin–orbit coupling, a narrow gap in r²SCAN+rVV10 of a compound of Sb, Te, Hg or Tl can be too wide as well as too narrow.", "With spin–orbit coupling a gap in r²SCAN+rVV10 is usually too narrow, so it needn't be nearer the real one than the gap without."], "structure": {"cell": {"a": 6.964, "c": 21.239}, "sites": [["Si", "6c", 0, 0, 0.0537], ["As", "6c", 0, 0, 0.3317], ["Te", "18f", 0.0026, 0.3488, 0.9128]], "relaxed_in": "r²SCAN+rVV10", "starting_structure": "a guess, made by putting other elements into another crystal's structure, and relaxing or resizing it with learned potentials"}, "values": {"mean_charges_e": {"Si": 0.68, "As": 0.27, "Te": -0.32}, "mean_basin_volumes_Å3": {"Si": 16.3, "As": 20.7, "Te": 37.2}}, "ground_state": {"method": "r²SCAN+rVV10", "program": "our DFT code", "energy_above_hull_meV_per_atom": 2, "magnetic_order": "none"}, "run_times": {"this_property": ["Our DFT code, r²SCAN+rVV10 single point with Bader charges (10 atoms, 162 k-points): 42 s on 4 vCPUs (Intel Xeon)."]}}